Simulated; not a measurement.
{"formula": "Ag3MnCr8S16", "space_group": "R3m", "property": "magnetic ground state among collinear orders", "method": {"name": "r²SCAN", "program": "dft", "known_error": "On metals of V to Ni other than oxides and halides in our tests, it told rightly whether a magnet has a net moment or is an antiferromagnet in 82 of 96, made strong magnets' net moments 14% too large on average, and gave moments to 13 of 22 that have no magnetic order. Its competing phases and elements may have used one too. Put on one zero, their energies agreed within 0.13 meV per atom in nine of ten, but about one magnetic run in fifty ended in another state."}, "notes": ["The moments are spins alone, and a site's is that within a sphere whose radius is about 0.4 of its atom's shortest bond.", "A label such as Ag1 counts that element's sites, in the structure's order.", "The polarisation is averaged over about 0.1 eV.", "Moments that are too large can reverse the polarisation's sign, as they do in iron.", "In our tests r²SCAN made most magnetic metals' net moments too large, a few by over half. A weak moment can be several times too large, and even a large one may not be real.", "Without a U, r²SCAN can turn an insulating sulfide or selenide with moments into a metal, as r²SCAN did GaV₄S₈ in our tests, though most such metals had no gap in HSE06 either."], "caution": "Some of these results are doubtful; see the notes after them.", "values": {"magnetic_order": "ferromagnetic", "kind_of_order_is_decided_in_this_method": true, "net_moment_μB_per_formula_unit": 26.02, "magnetisation_T": 0.58, "site_moments_μB": {"Ag1": -0.1, "Ag2": -0.12, "Ag3": -0.11, "Mn": 4.02, "Cr1": 2.78, "Cr2": 2.73, "Cr3": 2.77, "Cr4": 2.74, "S1": -0.17, "S2": -0.17, "S3": -0.12, "S4": -0.16, "S5": -0.18, "S6": -0.11, "S7": -0.16, "S8": -0.17}, "spin_polarisation_at_fermi_level_percent": 91, "list_of_orders": [{"order": "parallel spins", "energy_meV_per_magnetic_atom": 0}, {"order": "spins opposed in all of the Cr1–Cr4 pairs at 3.54 Å, none of the Cr3–Cr3 pairs at 3.55 Å, all of the Cr1–Cr3 pairs at 3.63 Å and none of the Cr3–Mn pairs at 4.20 Å", "energy_meV_per_magnetic_atom": 22}, {"order": "spins opposed in none of the Cr1–Cr4 pairs at 3.54 Å, none of the Cr3–Cr3 pairs at 3.55 Å, all of the Cr1–Cr3 pairs at 3.63 Å and none of the Cr3–Mn pairs at 4.20 Å", "energy_meV_per_magnetic_atom": 23}, {"order": "Cr opposed to Mn (spins opposed in none of the Cr1–Cr4 pairs at 3.54 Å, none of the Cr3–Cr3 pairs at 3.55 Å, none of the Cr1–Cr3 pairs at 3.63 Å and all of the Cr3–Mn pairs at 4.20 Å)", "energy_meV_per_magnetic_atom": 26}]}, "structure": {"cell": {"a": 7.167, "c": 35.087}, "sites": [["Ag", "3a", 0, 0, 0], ["Ag", "3a", 0, 0, 0.1252], ["Ag", "3a", 0, 0, 0.4996], ["Mn", "3a", 0, 0, 0.6245], ["Cr", "3a", 0, 0, 0.3134], ["Cr", "3a", 0, 0, 0.8118], ["Cr", "9b", 0.165, 0.835, 0.8954], ["Cr", "9b", 0.1659, 0.8341, 0.3955], ["S", "3a", 0, 0, 0.1951], ["S", "3a", 0, 0, 0.43], ["S", "3a", 0, 0, 0.6917], ["S", "3a", 0, 0, 0.9304], ["S", "9b", 0.1479, 0.8521, 0.7678], ["S", "9b", 0.1529, 0.8471, 0.2692], ["S", "9b", 0.1851, 0.8149, 0.023], ["S", "9b", 0.1857, 0.8143, 0.5228]], "relaxed_in": "r²SCAN", "starting_structure": "a guess, made by putting other elements into another crystal's structure, and relaxing or resizing it with learned potentials"}, "ground_state": {"method": "r²SCAN", "program": "dft", "energy_above_hull_meV_per_atom": 2}, "notes_on_the_results": {"notes": ["By their coarse meshes of k-points, the list's energies can be several meV off.", "This is the lowest state found from 37 collinear starts. The list's distances and energies, per Mn or Cr atom, are from rougher runs with fewer k-points, on the structure relaxed from parallel spins. With the two compared states relaxed and with the full k-points, the best other state lies 21 meV per Mn or Cr atom higher. The list leaves out further states, from +25 up.", "The Mn ions lie on a symmetry axis and, by a rough count from the net moment, may have their d level partly filled, and no run started from a Jahn–Teller distortion that alternates from ion to ion. So r²SCAN could have missed a gap that needs such a distortion, or an order of the orbitals or charges.", "The ground state's Fermi level lies about 0.4 eV below a gap of about 1.1 eV, with 3 holes between them for every 28 atoms. The minority spin has a gap of 1.50 eV, with the Fermi level within 0.05 eV of its lower edge."]}}